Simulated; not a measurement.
{"series": "Ordered monolayers: R = phenyl; Si(110), with one H on each top Si atom; 4.79 molecules per nm²", "what_changes": "the head", "about": "These values are gathered from the members' own records, and the series may have further members that aren't given here. A pair of members is compared in the methods that have both. The methods disagree on it if two put it in opposite orders, each by more than any stated margin, and it's otherwise too close to tell if one is within that margin. Signs are counted likewise. A percentage is null where the mean size is within the margin. Agreement between methods doesn't show that they're right.", "quantities": [{"quantity": "the energy of the equation, per molecule, in eV", "methods_and_checks": ["Plane-wave PAW DFT in VASP 6.6.1, at 0 K with no vibrations. rev-vdW-DF2 relaxed the structures, and r²SCAN+rVV10, optB88-vdW and BEEF-vdW are single points on those. These calculations missed our marks against measured monolayers, as their changes of work function are off by 69 to 87%, mostly too negative, and their energies are unchecked. A second, harder search of 55 random layers found a packing over 0.1 eV lower for 3 of them, by up to 0.3 eV (16%). It moved their changes of work function, which depend strongly on the packing, by about 0.14 eV (12%) on average, and by up to 1.6 eV."], "members": [{"member": "Si–H* + R–CH=CH₂ → Si–CH₂CH₂R*", "rev-vdW-DF2": -1.58, "r²SCAN+rVV10": -1.69, "optB88-vdW": -1.73, "BEEF-vdW": -1.17}, {"member": "Si–H* + R–C≡CH → Si–CH=CHR*", "rev-vdW-DF2": -2.43, "r²SCAN+rVV10": -2.55, "optB88-vdW": -2.57, "BEEF-vdW": -2.05}], "agreement": {"margin": 0.1, "all methods": {"on_each_member's_sign": {"agree": 2, "disagree": 0}, "on_each_pair's_order": {"agree": 1, "disagree": 0}}, "r²SCAN+rVV10 against rev-vdW-DF2": {"on_each_member's_sign": {"agree": 2, "disagree": 0}, "on_each_pair's_order": {"agree": 1, "disagree": 0}, "mean_difference": -0.115, "mean_absolute_difference_as_percent_of_the_mean_size": 5.7, "mean_absolute_difference_in_changes_between_members_as_percent_of_their_mean_size": 1.2}, "optB88-vdW against rev-vdW-DF2": {"on_each_member's_sign": {"agree": 2, "disagree": 0}, "on_each_pair's_order": {"agree": 1, "disagree": 0}, "mean_difference": -0.145, "mean_absolute_difference_as_percent_of_the_mean_size": 7.2, "mean_absolute_difference_in_changes_between_members_as_percent_of_their_mean_size": 1.2}, "BEEF-vdW against rev-vdW-DF2": {"on_each_member's_sign": {"agree": 2, "disagree": 0}, "on_each_pair's_order": {"agree": 1, "disagree": 0}, "mean_difference": 0.395, "mean_absolute_difference_as_percent_of_the_mean_size": 19.7, "mean_absolute_difference_in_changes_between_members_as_percent_of_their_mean_size": 3.5}}}, {"quantity": "the change of work function, in eV", "methods_and_checks": ["Plane-wave PAW DFT in VASP 6.6.1, at 0 K with no vibrations. rev-vdW-DF2 relaxed the structures, and r²SCAN+rVV10, optB88-vdW and BEEF-vdW are single points on those. These calculations missed our marks against measured monolayers, as their changes of work function are off by 69 to 87%, mostly too negative, and their energies are unchecked. A second, harder search of 55 random layers found a packing over 0.1 eV lower for 3 of them, by up to 0.3 eV (16%). It moved their changes of work function, which depend strongly on the packing, by about 0.14 eV (12%) on average, and by up to 1.6 eV."], "members": [{"member": "Si–H* + R–CH=CH₂ → Si–CH₂CH₂R*", "rev-vdW-DF2": -0.57, "r²SCAN+rVV10": -0.57, "optB88-vdW": -0.57, "BEEF-vdW": -0.56}, {"member": "Si–H* + R–C≡CH → Si–CH=CHR*", "rev-vdW-DF2": -0.96, "r²SCAN+rVV10": -1.0, "optB88-vdW": -0.96, "BEEF-vdW": -0.96}], "agreement": {"margin": 0.3, "all methods": {"on_each_member's_sign": {"agree": 2, "disagree": 0}, "on_each_pair's_order": {"agree": 1, "disagree": 0}}, "r²SCAN+rVV10 against rev-vdW-DF2": {"on_each_member's_sign": {"agree": 2, "disagree": 0}, "on_each_pair's_order": {"agree": 1, "disagree": 0}, "mean_difference": -0.02, "mean_absolute_difference_as_percent_of_the_mean_size": 2.6, "mean_absolute_difference_in_changes_between_members_as_percent_of_their_mean_size": 10.3}, "optB88-vdW against rev-vdW-DF2": {"on_each_member's_sign": {"agree": 2, "disagree": 0}, "on_each_pair's_order": {"agree": 1, "disagree": 0}, "mean_difference": 0.0, "mean_absolute_difference_as_percent_of_the_mean_size": 0.0, "mean_absolute_difference_in_changes_between_members_as_percent_of_their_mean_size": 0.0}, "BEEF-vdW against rev-vdW-DF2": {"on_each_member's_sign": {"agree": 2, "disagree": 0}, "on_each_pair's_order": {"agree": 1, "disagree": 0}, "mean_difference": 0.005, "mean_absolute_difference_as_percent_of_the_mean_size": 0.7, "mean_absolute_difference_in_changes_between_members_as_percent_of_their_mean_size": 2.6}}}]}